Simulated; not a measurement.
{"series": "Reactions with SiH4 in the gas: silylation, by its H–SiH3, at a precursor's F", "what_changes": "the precursor, which may be a fragment of one or the product of its earlier exchanges, and may never have been made", "about": "These values are gathered from the members' own records, and the series may have further members that aren't given here. A pair of members is compared in the methods that have both. The methods disagree on it if two put it in opposite orders, each by more than any stated margin, and it's otherwise too close to tell if one is within that margin. Signs are counted likewise. A percentage is null where the mean size is within the margin. Agreement between methods doesn't show that they're right.", "quantities": [{"quantity": "the reaction's enthalpy at 298 K, in kJ/mol", "methods_and_checks": ["Single points in def2-TZVPD in PySCF, on ωB97X-D3(BJ) structures (or in a few cases ωB97X-V's) that the learned potential OrbMol-v2 proposed, with harmonic thermal terms. Each is one reaction of free molecules in the gas, which was listed by rule, and the pair may react faster in another way. Against measurements on small molecules, ωB97M-V missed three of our five marks. Its reaction enthalpies are off by 7 kJ/mol on average (8%) in 27 cases with no transition metal, which passed, and by 20 (24%) in 14 with one, which missed. Its 16 rates of abstraction are off threefold on average, which passed. Its 12 other rates are off twentyfold, and their changes between like cases by 106%, which missed. The worst are its only two of transition metals: Ti(NMe2)4 with NH3 is ten million times too slow, for no known reason, and Fe(CO)4 with H2, which changes spin, 20,000 times too fast. Its 20 activation energies are off by 7 kJ/mol (42%), which missed. In that order CCSD(T), which lacks that Ti case, is off by 6%, 16%, elevenfold, eightfold and 21%. Four more cases have no calculated rate. Nearly all the rates are of silanes and germanes, and none is of Mo, W, Ru, Rh or Ir, nor of an exchange between centres, a silylation, an addition to an oxo or a transfer of O."], "members": [{"member": "AlF3 + SiH4 → Al(SiH3)F2 + HF", "ωB97M-V": 165.7, "PW6B95-D3(BJ)": 158.2, "PBE0-D3(BJ)": 145.2, "r²SCAN-D4": 165.0}, {"member": "GaF3 + SiH4 → Ga(SiH3)F2 + HF", "ωB97M-V": 30.2, "PW6B95-D3(BJ)": 26.6, "PBE0-D3(BJ)": 18.6, "r²SCAN-D4": 31.6}, {"member": "HfF4 + SiH4 → Hf(SiH3)F3 + HF", "ωB97M-V": 222.0, "PW6B95-D3(BJ)": 215.8, "PBE0-D3(BJ)": 205.6, "r²SCAN-D4": 224.5}, {"member": "InF3 + SiH4 → In(SiH3)F2 + HF", "ωB97M-V": -20.2, "PW6B95-D3(BJ)": -25.7, "PBE0-D3(BJ)": -33.4, "r²SCAN-D4": -19.4}, {"member": "MoF5 + SiH4 → Mo(SiH3)F4 + HF", "ωB97M-V": 63.7, "PW6B95-D3(BJ)": 61.5, "PBE0-D3(BJ)": 57.8, "r²SCAN-D4": 80.8}, {"member": "MoF6 + SiH4 → Mo(SiH3)F5 + HF", "ωB97M-V": 70.3, "PW6B95-D3(BJ)": 71.3, "PBE0-D3(BJ)": 75.4, "r²SCAN-D4": 115.3}, {"member": "MoO2F2 + SiH4 → MoO2(SiH3)F + HF", "note": "Its own record has doubts.", "ωB97M-V": 110.4, "PW6B95-D3(BJ)": 107.5, "PBE0-D3(BJ)": 101.3, "r²SCAN-D4": 126.7}, {"member": "MoOF4 + SiH4 → MoO(SiH3)F3 + HF", "ωB97M-V": 88.3, "PW6B95-D3(BJ)": 87.3, "PBE0-D3(BJ)": 84.6, "r²SCAN-D4": 115.3}, {"member": "NbF5 + SiH4 → Nb(SiH3)F4 + HF", "ωB97M-V": 158.1, "PW6B95-D3(BJ)": 152.2, "PBE0-D3(BJ)": 146.7, "r²SCAN-D4": 170.1}, {"member": "ReF6 + SiH4 → Re(SiH3)F5 + HF", "note": "Its own record has doubts.", "ωB97M-V": 45.0, "PW6B95-D3(BJ)": 45.9, "PBE0-D3(BJ)": 48.4, "r²SCAN-D4": 78.1}, {"member": "RuF5 + SiH4 → Ru(SiH3)F4 + HF (RuF5 as a quartet) (Ru(SiH3)F4 as a quartet)", "note": "Its own record has doubts.", "ωB97M-V": -186.6, "PW6B95-D3(BJ)": -175.6, "PBE0-D3(BJ)": -172.9, "r²SCAN-D4": -134.0}, {"member": "RuOF4 + SiH4 → RuO(SiH3)F3 + HF", "note": "Its own record has doubts.", "ωB97M-V": -114.5, "PW6B95-D3(BJ)": -108.8, "PBE0-D3(BJ)": -107.4, "r²SCAN-D4": -72.3}, {"member": "SiF4 + SiH4 → SiH3SiF3 + HF", "ωB97M-V": 157.7, "PW6B95-D3(BJ)": 151.3, "PBE0-D3(BJ)": 138.9, "r²SCAN-D4": 157.6}, {"member": "TaF5 + SiH4 → Ta(SiH3)F4 + HF", "ωB97M-V": 175.5, "PW6B95-D3(BJ)": 168.9, "PBE0-D3(BJ)": 161.3, "r²SCAN-D4": 182.1}, {"member": "TiF4 + SiH4 → Ti(SiH3)F3 + HF", "ωB97M-V": 191.2, "PW6B95-D3(BJ)": 187.8, "PBE0-D3(BJ)": 182.9, "r²SCAN-D4": 205.6}, {"member": "WF6 + SiH4 → W(SiH3)F5 + HF", "ωB97M-V": 160.3, "PW6B95-D3(BJ)": 155.9, "PBE0-D3(BJ)": 153.3, "r²SCAN-D4": 179.7}, {"member": "WOF4 + SiH4 → WO(SiH3)F3 + HF", "ωB97M-V": 126.6, "PW6B95-D3(BJ)": 123.4, "PBE0-D3(BJ)": 116.9, "r²SCAN-D4": 141.3}, {"member": "ZrF4 + SiH4 → Zr(SiH3)F3 + HF", "ωB97M-V": 227.7, "PW6B95-D3(BJ)": 220.9, "PBE0-D3(BJ)": 211.2, "r²SCAN-D4": 229.7}], "agreement": {"margin": 4.0, "all methods": {"on_each_member's_sign": {"agree": 18, "disagree": 0}, "on_each_pair's_order": {"agree": 145, "disagree": 2, "too_close_to_tell": 6}}, "PW6B95-D3(BJ) against ωB97M-V": {"on_each_member's_sign": {"agree": 18, "disagree": 0}, "on_each_pair's_order": {"agree": 149, "disagree": 0, "too_close_to_tell": 4}, "mean_difference": -2.61, "mean_absolute_difference_as_percent_of_the_mean_size": 3.6, "mean_absolute_difference_in_changes_between_members_as_percent_of_their_mean_size": 4.1}, "PBE0-D3(BJ) against ωB97M-V": {"on_each_member's_sign": {"agree": 18, "disagree": 0}, "on_each_pair's_order": {"agree": 148, "disagree": 1, "too_close_to_tell": 4}, "mean_difference": -7.61, "mean_absolute_difference_as_percent_of_the_mean_size": 8.5, "mean_absolute_difference_in_changes_between_members_as_percent_of_their_mean_size": 8.7}, "r²SCAN-D4 against ωB97M-V": {"on_each_member's_sign": {"agree": 18, "disagree": 0}, "on_each_pair's_order": {"agree": 145, "disagree": 2, "too_close_to_tell": 6}, "mean_difference": 17.0, "mean_absolute_difference_as_percent_of_the_mean_size": 13.3, "mean_absolute_difference_in_changes_between_members_as_percent_of_their_mean_size": 15.3}}}, {"quantity": "the enthalpy of the fastest path's highest saddle over the free reactants at 298 K, in kJ/mol", "methods_and_checks": ["Single points in def2-TZVPD in PySCF, on ωB97X-D3(BJ) structures (or in a few cases ωB97X-V's) that the learned potential OrbMol-v2 proposed, with harmonic thermal terms. Each is one reaction of free molecules in the gas, which was listed by rule, and the pair may react faster in another way. Against measurements on small molecules, ωB97M-V missed three of our five marks. Its reaction enthalpies are off by 7 kJ/mol on average (8%) in 27 cases with no transition metal, which passed, and by 20 (24%) in 14 with one, which missed. Its 16 rates of abstraction are off threefold on average, which passed. Its 12 other rates are off twentyfold, and their changes between like cases by 106%, which missed. The worst are its only two of transition metals: Ti(NMe2)4 with NH3 is ten million times too slow, for no known reason, and Fe(CO)4 with H2, which changes spin, 20,000 times too fast. Its 20 activation energies are off by 7 kJ/mol (42%), which missed. In that order CCSD(T), which lacks that Ti case, is off by 6%, 16%, elevenfold, eightfold and 21%. Four more cases have no calculated rate. Nearly all the rates are of silanes and germanes, and none is of Mo, W, Ru, Rh or Ir, nor of an exchange between centres, a silylation, an addition to an oxo or a transfer of O."], "members": [{"member": "AlF3 + SiH4 → Al(SiH3)F2 + HF", "ωB97M-V": 160.0, "PW6B95-D3(BJ)": 152.3, "PBE0-D3(BJ)": 134.0, "r²SCAN-D4": 136.8}, {"member": "GaF3 + SiH4 → Ga(SiH3)F2 + HF", "ωB97M-V": 113.8, "PW6B95-D3(BJ)": 108.2, "PBE0-D3(BJ)": 92.2, "r²SCAN-D4": 87.3}, {"member": "HfF4 + SiH4 → Hf(SiH3)F3 + HF", "ωB97M-V": 200.1, "PW6B95-D3(BJ)": 196.1, "PBE0-D3(BJ)": 180.7, "r²SCAN-D4": 183.6}, {"member": "InF3 + SiH4 → In(SiH3)F2 + HF", "ωB97M-V": 86.3, "PW6B95-D3(BJ)": 80.2, "PBE0-D3(BJ)": 66.0, "r²SCAN-D4": 62.8}, {"member": "MoF5 + SiH4 → Mo(SiH3)F4 + HF", "ωB97M-V": 138.9, "PW6B95-D3(BJ)": 129.5, "PBE0-D3(BJ)": 121.2, "r²SCAN-D4": 119.0}, {"member": "MoO2F2 + SiH4 → MoO2(SiH3)F + HF", "note": "Its own record has doubts.", "ωB97M-V": 168.7, "PW6B95-D3(BJ)": 162.2, "PBE0-D3(BJ)": 149.1, "r²SCAN-D4": 152.6}, {"member": "MoOF4 + SiH4 → MoO(SiH3)F3 + HF", "ωB97M-V": 187.7, "PW6B95-D3(BJ)": 180.5, "PBE0-D3(BJ)": 169.4, "r²SCAN-D4": 171.3}, {"member": "NbF5 + SiH4 → Nb(SiH3)F4 + HF", "ωB97M-V": 175.0, "PW6B95-D3(BJ)": 164.6, "PBE0-D3(BJ)": 155.3, "r²SCAN-D4": 156.3}, {"member": "SiF4 + SiH4 → SiH3SiF3 + HF", "ωB97M-V": 289.7, "PW6B95-D3(BJ)": 282.4, "PBE0-D3(BJ)": 266.5, "r²SCAN-D4": 267.4}, {"member": "TaF5 + SiH4 → Ta(SiH3)F4 + HF", "ωB97M-V": 185.1, "PW6B95-D3(BJ)": 177.4, "PBE0-D3(BJ)": 167.8, "r²SCAN-D4": 174.2}, {"member": "TiF4 + SiH4 → Ti(SiH3)F3 + HF", "ωB97M-V": 210.2, "PW6B95-D3(BJ)": 203.5, "PBE0-D3(BJ)": 190.7, "r²SCAN-D4": 190.8}, {"member": "WF6 + SiH4 → W(SiH3)F5 + HF", "ωB97M-V": 219.9, "PW6B95-D3(BJ)": 209.9, "PBE0-D3(BJ)": 202.8, "r²SCAN-D4": 205.5}, {"member": "WOF4 + SiH4 → WO(SiH3)F3 + HF", "ωB97M-V": 192.8, "PW6B95-D3(BJ)": 186.8, "PBE0-D3(BJ)": 173.9, "r²SCAN-D4": 175.9}, {"member": "ZrF4 + SiH4 → Zr(SiH3)F3 + HF", "ωB97M-V": 203.9, "PW6B95-D3(BJ)": 199.1, "PBE0-D3(BJ)": 183.8, "r²SCAN-D4": 186.7}], "agreement": {"margin": 4.0, "all methods": {"on_each_member's_sign": {"agree": 14, "disagree": 0}, "on_each_pair's_order": {"agree": 87, "disagree": 0, "too_close_to_tell": 4}}, "PW6B95-D3(BJ) against ωB97M-V": {"on_each_member's_sign": {"agree": 14, "disagree": 0}, "on_each_pair's_order": {"agree": 88, "disagree": 0, "too_close_to_tell": 3}, "mean_difference": -7.1, "mean_absolute_difference_as_percent_of_the_mean_size": 3.9, "mean_absolute_difference_in_changes_between_members_as_percent_of_their_mean_size": 4.0}, "PBE0-D3(BJ) against ωB97M-V": {"on_each_member's_sign": {"agree": 14, "disagree": 0}, "on_each_pair's_order": {"agree": 89, "disagree": 0, "too_close_to_tell": 2}, "mean_difference": -19.9, "mean_absolute_difference_as_percent_of_the_mean_size": 11.0, "mean_absolute_difference_in_changes_between_members_as_percent_of_their_mean_size": 4.8}, "r²SCAN-D4 against ωB97M-V": {"on_each_member's_sign": {"agree": 14, "disagree": 0}, "on_each_pair's_order": {"agree": 87, "disagree": 0, "too_close_to_tell": 4}, "mean_difference": -18.7, "mean_absolute_difference_as_percent_of_the_mean_size": 10.3, "mean_absolute_difference_in_changes_between_members_as_percent_of_their_mean_size": 8.7}}}]}